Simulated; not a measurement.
{"material": "P4₂/mnm TaO₂(110) on P4₂/mnm GeO₂(100)", "family": "metals on semiconductors and insulators", "design": {"substrate": "GeO2", "film": "TaO2", "fit": 1}, "method": "One abrupt interface between two stoichiometric slabs in vacuum, at 0 K, with the film strained to the substrate. Each crystal was relaxed beforehand in r²SCAN+rVV10 in VASP. The learned potential PET-MAD ranked its faces and endings, and with D3 chose the arrangement, and but for a ferromagnet set the film's thinning and inner displacements and each slab's far face, which DFT holds as they are. r²SCAN+rVV10 in our DFT code (PAW, 480 eV, dipole correction) relaxed up to 6 Å on each side of the interface, and the same atoms of each slab alone, for up to three pairs of endings. The values are those of the pair with the highest work of separation less what its two cuts cost in the potential. Band edges are those of the unstrained bulk crystals in HSE06, plus any spin–orbit shift from r²SCAN in VASP, lined up by the atoms' potentials in each slab's middle, and followed to the interface along any field there.", "check_against_measurements": {"summary": "The barriers were compared with published measurements on 249 pairs, whatever face was measured and with a pair's two barriers related by its measured gap, and were 0.45 eV off for electrons and 0.53 for holes (root mean square), with the largest misses on wide gaps. Their differences between two substrates under one metal beat predicting none, though for electrons only narrowly without the gaps of over 5 eV, but those between two metals on one substrate didn't: they were 0.44 eV off against 0.38, though 70% of those measured at 0.2 eV or more had the right sign. The works were compared with those of 62 pairs, mostly from liquid drops on ceramics or glass and then raised by 28% (the median by which the solid metals' calculated surface energies exceed their liquids' measured surface tensions), and were 0.76 J/m² too high on average, most of all on nitrides, SiC and diamond, and their differences were worse than predicting none (1.04 against 0.54 J/m²). The dipole is unchecked. Where two metals' barriers were calculated to differ by 0.65 eV or more, the measured difference was typically a third of that, so a ranking of metals is the calculation's, and may not hold in real contacts. The 25 electron barriers that were calculated at 0.6 eV or less, with 1.5 eV or more for holes, were 0.5 eV too low on average. About a fifth of the library was added after this comparison: most of its magnets, ordered alloys and semimetals, every crystal of over 24 atoms, and those with Pr, Nd or a noble gas. Eleven electron barriers with those metals, seven of them Cr's, were then 0.77 eV off, or 0.43 without Cr on BN, which was 2.2 eV too low. Three more were stopped unfinished.", "properties": {"electron barrier": {"bar": "missed, with an error in a change of substrate of 0.63 eV, against a bar of 0.40 and 1.31 for predicting no change", "least_change_taken_as_resolved": "0.65 eV"}, "hole barrier": {"bar": "missed, with an error in a change of substrate of 0.80 eV, against a bar of 0.40 and 1.71 for predicting no change", "least_change_taken_as_resolved": "0.8 eV"}}, "failed": {"a barrier's change between two metals on one substrate": "an error of 0.44 eV, against a bar of 0.40 and 0.38 for predicting no change", "work of separation": "an error in a change of 1.04 J/m², against a bar of 0.45 and 0.54 for predicting no change"}}, "warnings": ["Nothing tests whether the two crystals would react, or whether this interface could be grown. Other faces, endings or oxygen contents can give very different values."], "caution": "Some of these results are doubtful; see the notes after them.", "substrate": {"formula": "GeO2", "space_group": "P4_2/mnm", "lattice_lengths_A": [4.4, 4.4, 2.875], "face": "(100)", "cells_in_the_ending": 1, "outer_planes_before_relaxing": "O, Ge at 0.9 Å, O at 1.7 Å, O at 2.2 Å", "hse06_gap_eV": 3.75, "spin_orbit_coupling_included": true, "bare_ionisation_energy_eV": 9.57, "bare_electron_affinity_eV": 5.82}, "film": {"formula": "TaO2", "space_group": "P4_2/mnm", "lattice_lengths_A": [4.948, 4.948, 2.853], "face": "(110)", "cells_in_the_ending": 1, "outer_planes_before_relaxing": "O, Ta₂O₂ at 1.5 Å", "bare_work_function_eV": 4.26}, "fit": "3 cells of TaO₂(110) on 5 of GeO₂(100), with [001] along [001], in 63.2 Å² and 192 atoms; the film is strained by +4.8% and +0.8% in the plane and −0.4% along its normal", "values": {"electron_barrier_eV": -0.51, "hole_barrier_eV": 4.26, "work_of_separation_J_per_m2": 1.55, "shortest_distance_across_A": 1.85, "interface_dipole_eV": -1.05}, "standard_errors": {"electron_barrier_eV": 0.51, "hole_barrier_eV": 0.51}, "definitions": {"electron_barrier_eV": "The substrate's conduction edge less the Fermi level.", "hole_barrier_eV": "The Fermi level less the substrate's valence edge.", "work_of_separation_J_per_m2": "The energy to part the interface into two relaxed slabs, with the film still strained.", "shortest_distance_across_A": "The shortest distance between an atom of the substrate and one of the film.", "interface_dipole_eV": "How far joining raises the film's levels against the substrate's, from where a common vacuum level puts them.", "standard_errors": "Rough allowances for tied endings, a field in a slab or charge in r²SCAN's bands. They aren't statistical, and leave out the method's own error."}, "search": ["the learned potential PET-MAD, with D3's dispersion, relaxed 32 placings, and has a work of separation of 1.97 J/m² for this one", "GeO₂ ends, before relaxing and in one cell of its face, in O, Ge at 0.9 Å, O at 1.7 Å, O at 2.2 Å", "TaO₂ ends, before relaxing and in one cell of its face, in O, Ta₂O₂ at 1.5 Å"], "other_endings": [], "bonding": "shortest distance across 1.85 Å (Ta–O, the film's atom first); contacts within 1.17 times their covalent radii and 0.7 Å of both atoms' shortest: Ta–O 7.9 per nm² at 1.85–2.21 Å, O–Ge 1.6 per nm² at 1.87 Å", "structure": {"cell_A": [[2.875, 0.0, 0.0], [0.0, 21.998, 0.0], [0.0, 0.0, 44.8]], "symbols": "O Ge O O Ge O O Ge O O Ge O O Ge O O Ge O O Ge O O Ge O O Ge O O Ge O O Ge O O Ge O O Ge O O Ge O O Ge O O Ge O O Ge O O Ge O O Ge O O Ge O O Ge O O Ge O O Ge O O Ge O O Ge O O Ge O O Ge O O Ge O O Ge O O Ge O O Ge O O Ge O O Ge O O Ge O O Ge O O Ge O O Ge O O Ge O O Ge O O Ge O O Ta Ta O O O O Ta Ta O O O O Ta Ta O O O O Ta Ta O O O O Ta Ta O O O O Ta Ta O O O O Ta Ta O O O O Ta Ta O O O O Ta Ta O O O O Ta Ta O O O O Ta Ta O O O O Ta Ta O O O", "substrate_atoms": 120, "positions_from_the_learned_potential_A": [[2.87, 1.6, 6.72], [1.44, 2.12, 7.69], [0.0, 3.2, 8.46], [1.44, 0.92, 9.08], [0.0, 0.0, 9.89], [1.44, 3.54, 10.73], [2.88, 1.34, 11.24], [1.44, 2.2, 12.09], [0.0, 3.06, 12.95], [1.44, 0.86, 13.44], [0.0, 0.0, 14.29], [1.44, 3.54, 15.15], [0.0, 1.34, 15.64], [1.44, 2.2, 16.49], [0.0, 3.06, 17.35], [1.44, 0.86, 17.84], [0.0, 0.0, 18.69], [1.44, 3.53, 19.61], [0.0, 1.29, 20.13], [1.44, 2.13, 20.92], [0.0, 3.08, 21.77], [1.44, 0.93, 22.45], [2.87, 21.9, 23.25], [2.87, 3.37, 24.47], [2.87, 6.0, 6.72], [1.44, 6.52, 7.69], [0.0, 7.6, 8.46], [1.44, 5.32, 9.08], [0.0, 4.4, 9.89], [1.44, 7.94, 10.73], [2.88, 5.74, 11.24], [1.44, 6.6, 12.09], [0.0, 7.46, 12.95], [1.44, 5.26, 13.44], [0.0, 4.4, 14.29], [1.44, 7.94, 15.15], [0.0, 5.74, 15.64], [1.44, 6.6, 16.49], [0.0, 7.46, 17.35], [1.44, 5.26, 17.84], [0.0, 4.4, 18.69], [1.44, 7.93, 19.58], [0.0, 5.7, 20.28], [1.44, 6.76, 20.96], [0.0, 7.46, 21.95], [1.44, 5.27, 22.78], [0.01, 4.3, 23.06], [1.44, 8.25, 24.2], [2.87, 10.4, 6.72], [1.44, 10.92, 7.69], [0.0, 12.0, 8.46], [1.44, 9.72, 9.08], [0.0, 8.8, 9.89], [1.44, 12.34, 10.73], [2.88, 10.14, 11.24], [1.44, 11.0, 12.09], [0.0, 11.85, 12.95], [1.44, 9.65, 13.44], [0.0, 8.8, 14.29], [1.44, 12.34, 15.15], [0.0, 10.14, 15.64], [1.44, 11.0, 16.49], [0.0, 11.85, 17.35], [1.44, 9.65, 17.84], [0.0, 8.8, 18.69], [1.44, 12.37, 19.56], [2.88, 10.1, 20.04], [1.44, 11.0, 20.85], [2.88, 11.86, 21.67], [1.44, 9.71, 22.26], [0.0, 9.05, 23.27], [0.0, 10.47, 24.46], [2.87, 14.8, 6.72], [1.44, 15.32, 7.69], [0.0, 16.4, 8.46], [1.44, 14.12, 9.08], [0.0, 13.2, 9.89], [1.44, 16.74, 10.73], [2.88, 14.54, 11.24], [1.44, 15.4, 12.09], [0.0, 16.25, 12.95], [1.44, 14.05, 13.44], [0.0, 13.2, 14.29], [1.44, 16.74, 15.15], [0.0, 14.54, 15.64], [1.44, 15.4, 16.49], [0.0, 16.25, 17.35], [1.44, 14.05, 17.84], [0.0, 13.2, 18.69], [1.44, 16.78, 19.64], [2.87, 14.58, 20.04], [1.44, 15.34, 20.88], [0.0, 16.27, 21.86], [1.44, 14.14, 22.27], [0.0, 13.12, 23.11], [2.88, 17.65, 24.51], [2.87, 19.2, 6.72], [1.44, 19.72, 7.69], [0.0, 20.8, 8.46], [1.44, 18.52, 9.08], [0.0, 17.6, 9.89], [1.44, 21.14, 10.73], [2.88, 18.94, 11.24], [1.44, 19.8, 12.09], [0.0, 20.65, 12.95], [1.44, 18.45, 13.44], [0.0, 17.6, 14.29], [1.44, 21.14, 15.15], [0.0, 18.94, 15.64], [1.44, 19.8, 16.49], [0.0, 20.65, 17.35], [1.44, 18.45, 17.84], [0.0, 17.6, 18.69], [1.44, 21.17, 19.55], [0.0, 18.95, 20.12], [1.44, 19.92, 20.84], [2.88, 20.72, 21.74], [1.44, 18.6, 22.34], [0.0, 17.71, 22.83], [1.44, 20.94, 24.0], [0.0, 18.2, 38.08], [0.01, 14.53, 36.58], [1.44, 18.19, 36.84], [1.44, 16.02, 36.93], [1.44, 13.03, 36.92], [0.0, 18.19, 35.37], [2.87, 14.53, 34.73], [0.0, 18.19, 33.26], [1.44, 14.52, 33.2], [1.43, 12.44, 33.29], [1.44, 16.61, 33.29], [0.0, 14.52, 31.76], [2.88, 18.19, 31.24], [0.0, 14.55, 29.78], [1.44, 18.24, 29.8], [1.44, 16.12, 29.77], [1.44, 12.99, 29.81], [2.88, 18.24, 28.36], [0.0, 14.45, 27.77], [0.0, 18.11, 26.39], [1.44, 14.59, 26.35], [1.44, 12.52, 26.22], [1.44, 16.6, 26.64], [0.0, 14.8, 25.12], [0.0, 10.87, 38.08], [0.01, 7.19, 36.58], [1.44, 10.86, 36.84], [1.44, 8.68, 36.93], [1.44, 5.7, 36.92], [0.0, 10.86, 35.37], [2.87, 7.19, 34.73], [0.0, 10.86, 33.26], [1.44, 7.19, 33.2], [1.43, 5.11, 33.29], [1.44, 9.28, 33.29], [0.0, 7.19, 31.76], [2.88, 10.86, 31.24], [0.0, 7.25, 29.7], [1.44, 10.9, 29.76], [1.43, 8.81, 29.76], [1.44, 5.64, 29.74], [0.0, 10.98, 28.32], [0.0, 7.32, 27.7], [0.0, 10.97, 26.24], [1.44, 7.51, 26.17], [1.44, 4.45, 26.54], [1.44, 9.44, 26.55], [2.87, 6.53, 25.38], [0.0, 3.53, 38.08], [0.01, 21.86, 36.58], [1.44, 3.52, 36.84], [1.44, 1.35, 36.93], [1.44, 20.36, 36.92], [0.0, 3.52, 35.37], [2.87, 21.86, 34.73], [0.0, 3.53, 33.26], [1.44, 21.86, 33.2], [1.43, 19.78, 33.29], [1.44, 1.94, 33.29], [0.0, 21.86, 31.76], [2.88, 3.53, 31.24], [0.0, 21.87, 29.64], [1.44, 3.6, 29.81], [1.44, 1.39, 29.77], [1.44, 20.3, 29.79], [0.0, 3.41, 28.46], [0.0, 21.7, 27.66], [0.0, 3.19, 26.4], [1.44, 21.67, 26.08], [1.44, 19.62, 26.29], [1.44, 1.84, 26.69], [0.0, 0.68, 24.95]], "relaxed_positions_A": [[2.87, 1.6, 6.72], [1.44, 2.12, 7.69], [0.0, 3.2, 8.46], [1.44, 0.92, 9.08], [0.0, 0.0, 9.89], [1.44, 3.54, 10.73], [2.88, 1.34, 11.24], [1.44, 2.2, 12.09], [0.0, 3.06, 12.95], [1.44, 0.86, 13.44], [0.0, 0.0, 14.29], [1.44, 3.54, 15.15], [0.0, 1.34, 15.64], [1.44, 2.2, 16.49], [0.0, 3.06, 17.35], [1.44, 0.86, 17.84], [0.0, 0.0, 18.69], [1.44, 3.52, 19.58], [-0.0, 1.28, 20.11], [1.44, 2.13, 20.95], [-0.0, 3.09, 21.76], [1.44, 0.91, 22.44], [2.88, 21.9, 23.28], [2.87, 3.38, 24.47], [2.87, 6.0, 6.72], [1.44, 6.52, 7.69], [0.0, 7.6, 8.46], [1.44, 5.32, 9.08], [0.0, 4.4, 9.89], [1.44, 7.94, 10.73], [2.88, 5.74, 11.24], [1.44, 6.6, 12.09], [0.0, 7.46, 12.95], [1.44, 5.26, 13.44], [0.0, 4.4, 14.29], [1.44, 7.94, 15.15], [0.0, 5.74, 15.64], [1.44, 6.6, 16.49], [0.0, 7.46, 17.35], [1.44, 5.26, 17.84], [0.0, 4.4, 18.69], [1.44, 7.93, 19.56], [-0.0, 5.72, 20.23], [1.44, 6.74, 20.96], [-0.0, 7.49, 21.91], [1.44, 5.3, 22.71], [-0.0, 4.32, 23.06], [1.44, 8.23, 24.17], [2.87, 10.4, 6.72], [1.44, 10.92, 7.69], [0.0, 12.0, 8.46], [1.44, 9.72, 9.08], [0.0, 8.8, 9.89], [1.44, 12.34, 10.73], [2.88, 10.14, 11.24], [1.44, 11.0, 12.09], [0.0, 11.85, 12.95], [1.44, 9.65, 13.44], [0.0, 8.8, 14.29], [1.44, 12.34, 15.15], [0.0, 10.14, 15.64], [1.44, 11.0, 16.49], [0.0, 11.85, 17.35], [1.44, 9.65, 17.84], [0.0, 8.8, 18.69], [1.44, 12.35, 19.53], [2.88, 10.12, 20.02], [1.44, 10.99, 20.87], [2.88, 11.87, 21.65], [1.44, 9.71, 22.25], [0.0, 9.03, 23.27], [0.0, 10.47, 24.44], [2.87, 14.8, 6.72], [1.44, 15.32, 7.69], [0.0, 16.4, 8.46], [1.44, 14.12, 9.08], [0.0, 13.2, 9.89], [1.44, 16.74, 10.73], [2.88, 14.54, 11.24], [1.44, 15.4, 12.09], [0.0, 16.25, 12.95], [1.44, 14.05, 13.44], [0.0, 13.2, 14.29], [1.44, 16.74, 15.15], [0.0, 14.54, 15.64], [1.44, 15.4, 16.49], [0.0, 16.25, 17.35], [1.44, 14.05, 17.84], [0.0, 13.2, 18.69], [1.44, 16.75, 19.6], [2.88, 14.55, 20.04], [1.44, 15.33, 20.89], [0.0, 16.26, 21.81], [1.44, 14.13, 22.29], [0.0, 13.11, 23.13], [2.88, 17.59, 24.52], [2.87, 19.2, 6.72], [1.44, 19.72, 7.69], [0.0, 20.8, 8.46], [1.44, 18.52, 9.08], [0.0, 17.6, 9.89], [1.44, 21.14, 10.73], [2.88, 18.94, 11.24], [1.44, 19.8, 12.09], [0.0, 20.65, 12.95], [1.44, 18.45, 13.44], [0.0, 17.6, 14.29], [1.44, 21.14, 15.15], [0.0, 18.94, 15.64], [1.44, 19.8, 16.49], [0.0, 20.65, 17.35], [1.44, 18.45, 17.84], [0.0, 17.6, 18.69], [1.44, 21.15, 19.52], [-0.0, 18.94, 20.09], [1.44, 19.91, 20.85], [2.88, 20.7, 21.74], [1.44, 18.57, 22.31], [0.0, 17.68, 22.85], [1.44, 20.92, 24.02], [0.0, 18.15, 38.1], [0.01, 14.48, 36.59], [1.44, 18.14, 36.86], [1.44, 15.97, 36.95], [1.44, 12.99, 36.94], [0.0, 18.14, 35.39], [2.88, 14.48, 34.74], [0.0, 18.15, 33.28], [1.44, 14.48, 33.21], [1.44, 12.4, 33.31], [1.44, 16.56, 33.31], [0.0, 14.48, 31.78], [2.88, 18.15, 31.26], [0.0, 14.49, 29.81], [1.44, 18.19, 29.82], [1.44, 16.03, 29.78], [1.44, 12.96, 29.82], [2.88, 18.18, 28.38], [0.0, 14.4, 27.78], [0.0, 18.08, 26.41], [1.44, 14.56, 26.38], [1.44, 12.45, 26.25], [1.44, 16.56, 26.62], [0.0, 14.7, 25.14], [0.0, 10.82, 38.1], [0.01, 7.15, 36.59], [1.44, 10.81, 36.86], [1.44, 8.64, 36.95], [1.44, 5.65, 36.94], [0.0, 10.81, 35.39], [2.88, 7.15, 34.74], [0.0, 10.81, 33.28], [1.44, 7.15, 33.21], [1.44, 5.06, 33.31], [1.44, 9.23, 33.31], [0.0, 7.14, 31.78], [2.88, 10.82, 31.26], [0.0, 7.19, 29.71], [1.44, 10.83, 29.78], [1.44, 8.76, 29.78], [1.44, 5.6, 29.75], [0.0, 10.93, 28.34], [0.0, 7.3, 27.68], [0.0, 10.92, 26.24], [1.44, 7.47, 26.16], [1.44, 4.41, 26.54], [1.44, 9.43, 26.55], [2.88, 6.47, 25.37], [0.0, 3.49, 38.1], [0.01, 21.81, 36.59], [1.44, 3.48, 36.86], [1.44, 1.3, 36.95], [1.44, 20.32, 36.94], [0.0, 3.48, 35.39], [2.88, 21.81, 34.74], [0.0, 3.48, 33.28], [1.44, 21.81, 33.21], [1.44, 19.73, 33.31], [1.44, 1.9, 33.31], [0.0, 21.81, 31.78], [2.88, 3.48, 31.26], [0.0, 21.81, 29.65], [1.44, 3.56, 29.82], [1.44, 1.32, 29.76], [1.44, 20.26, 29.8], [0.0, 3.38, 28.45], [0.0, 21.64, 27.67], [-0.0, 3.16, 26.4], [1.44, 21.69, 26.1], [1.44, 19.54, 26.33], [1.44, 1.8, 26.72], [0.0, 0.72, 24.96]], "largest_force_eV_per_A": 0.07}, "notes_on_the_results": {"known_limit": "The crystals have begun to react or mix, which the values include, where atoms have lost at least half of their shortest bonds to their own crystal and are bonded to the other: 3 O of GeO₂ (from Ge to Ta). Against measurements of liquid metals on crystals with a gap, this method's works of separation did worse than predicting no change. They are those of ideal, clean faces, and can be many times the measured ones, above all on diamond, SiC and nitrides. A slab of a rutile whose metal atoms tend to pair can relax into the paired form, as MoO₂'s did throughout in one case, and the output doesn't test for that.", "warnings": ["The Fermi level has reached r²SCAN's own conduction band, whose carriers hold it back, so the barriers are less sure. The edges are read just behind the relaxed atoms.", "A negative barrier's size isn't reliable, since the edges were corrected after the charge had settled, and the k-mesh misses the band's extremum. It means that there is little or no barrier, and that the other is about the gap.", "The interface has rearranged, moving an atom of O in GeO₂ by 2.4 Å. The work includes that, and another search could end elsewhere."]}, "run_times": ["structure search with the learned potential PET-MAD and D3 (192 atoms): 870 s on 16 vCPUs (AMD EPYC).", "r²SCAN+rVV10 potentials and edges of a bulk crystal in our DFT code (6 atoms): 4 s on 16 vCPUs (AMD EPYC).", "HSE06 band edges of a bulk crystal in our DFT code (6 atoms): 5 s on 16 vCPUs (AMD EPYC).", "r²SCAN+rVV10 relaxation of a slab in our DFT code, 3 runs (72 to 192 atoms): 361 to 1,517 s each on 16 vCPUs (Intel Xeon).", "r²SCAN+rVV10 single point of a slab in our DFT code (192 atoms): 187 s on 60 vCPUs (AMD EPYC).", "r²SCAN+rVV10 single point of a slab in our DFT code, 2 runs (72 to 120 atoms): 173 to 248 s each on 16 vCPUs (AMD EPYC, Intel Xeon)."]}